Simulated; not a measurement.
{"formula": "RaMg2As2", "space_group": "P-3m1", "property": "Bader charges", "method": {"name": "r²SCAN+rVV10, with Bader's analysis of the density", "program": "our DFT code", "known_error": "In our tests on over 100 crystals, our DFT code's and VASP's mean charges of an element differed by 0.01 e in the median, and by about 0.3 e at most, in perchlorates, where our DFT code's match a calculation with all the electrons."}, "notes": ["A Bader charge is not an oxidation state: in a salt it's usually smaller, and in an alloy it also counts how the atoms share the space.", "Our own script averages the atoms' charges, and gives any maximum of the density on a bond between two like atoms of a non-metal or metalloid to those atoms.", "The values leave out spin–orbit coupling.", "The remaining notes are on the crystal's structure and ground state.", "Nearly all the compounds of Ra from which the hull is built are copies of like elements' compounds, so a missing competing phase is likelier than usual.", "The gap in r²SCAN+rVV10 is typically 20 to 30% too narrow, by our tests."], "values": {"mean_charges_e": {"Ra": 1.36, "Mg": 1.58, "As": -2.26}, "mean_basin_volumes_Å3": {"Ra": 32.1, "Mg": 7.3, "As": 46.2}}, "structure": {"cell": {"a": 4.503, "c": 7.931}, "sites": [["Ra", "1a", 0, 0, 0], ["Mg", "2d", "1/3", "2/3", 0.3805], ["As", "2d", "1/3", "2/3", 0.72]], "relaxed_in": "r²SCAN+rVV10", "starting_structure": "a guess, made by putting other elements into another crystal's structure, with its cell estimated from like compounds, by learned potentials and a fit to DFT's volumes"}, "ground_state": {"method": "r²SCAN+rVV10", "program": "our DFT code", "energy_above_hull_meV_per_atom": 0, "magnetic_order": "none"}, "run_times": {"this_property": ["Our DFT code, r²SCAN+rVV10 single point with Bader charges (5 atoms, 320 k-points): 24 s on 4 vCPUs (Intel Xeon)."]}}